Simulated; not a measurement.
{"formula": "NiIrIn2", "space_group": "P4/mmm", "property": "Bader charges", "method": {"name": "r²SCAN, with Bader's analysis of the density", "program": "our DFT code", "known_error": "In our tests on over 100 crystals, our DFT code's and VASP's mean charges of an element differed by 0.01 e in the median, and by about 0.3 e at most, in perchlorates, where our DFT code's match a calculation with all the electrons."}, "notes": ["A Bader charge is not an oxidation state: in a salt it's usually smaller, and in an alloy it also counts how the atoms share the space.", "Our own script averages the atoms' charges, and gives any maximum of the density on a bond between two like atoms of a non-metal or metalloid to those atoms.", "Electrons between the atoms, as in an electride, count as an atom's unless the density has a maximum there.", "The values leave out spin–orbit coupling."], "values": {"mean_charges_e": {"Ni": -0.34, "Ir": -0.93, "In": 0.64}, "mean_basin_volumes_Å3": {"Ni": 13.8, "Ir": 19.9, "In": 15.1}}, "structure": {"cell": {"a": 3.084, "c": 6.714}, "sites": [["Ni", "1a", 0, 0, 0], ["Ir", "1b", 0, 0, 0.5], ["In", "2h", 0.5, 0.5, 0.2388]], "relaxed_in": "r²SCAN", "starting_structure": "a guess, made by putting other elements into a structure that a learned potential had relaxed, and scaling its cell"}, "ground_state": {"method": "r²SCAN", "program": "our DFT code", "energy_above_hull_meV_per_atom": 97, "magnetic_order": "none"}, "run_times": {"this_property": ["Our DFT code, r²SCAN single point with Bader charges (4 atoms, 3,150 k-points): 19 s on 4 vCPUs (AMD EPYC)."]}}